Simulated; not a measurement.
{"series": "Selective deposition: Hf(MeCp)₂Me(OMe) [methoxo(methyl)bis(methylcyclopentadienyl)hafnium] on a layer of each inhibitor on bare Ru(0001)", "what_changes": "the inhibitor", "about": "These values are gathered from the members' own records, and the series may have further members that aren't given here. A pair of members is compared in the methods that have both. The methods disagree on it if two put it in opposite orders, each by more than any stated margin, and it's otherwise too close to tell if one is within that margin. Signs are counted likewise. A percentage is null where the mean size is within the margin. Agreement between methods doesn't show that they're right.", "quantities": [{"quantity": "the whole precursor's adsorption energy on the full layer, in eV", "methods_and_checks": ["Plane-wave PAW DFT on slabs in the DFT code. Learned potentials proposed the structures, r²SCAN+rVV10 converged them, and any other method is a single point on those. Energies have no zero-point terms. Each member has the fastest of its searched reactions, by transition-state theory at 250 °C and 10 Pa, so the sort can change along the series. A product can fall back until its by-product leaves, or until a further step uses it up, which is assumed to take a second. An H atom that splits off an arriving molecule on a metal is assumed not to return. The layer is one packing in a small periodic cell, on an ideal slab, and a missing molecule repeats in every cell. A real layer has a range of gaps, and boundaries and dirt, and can spread aside to make room. A co-reactant can also change it, as by hydrolysing a silane's remaining ligands. So these numbers don't say whether a real film grows. No barrier in a layer has been checked against a measurement. Forty cases on layers were searched again, from another seed and with twice the effort. In r²SCAN+rVV10, 76 bound states moved by 0.06 eV on average (5% of the binding), and three were lower by 0.2 to 0.9 eV. 126 reactions' tops moved by 0.15 eV (13% of their mean distance from the gas's level): 12 were lower by 0.2 to 1.3 eV, and 14 higher by 0.2 to 1.0. So the fastest rate at 250 °C moved over a hundredfold on 17 of 75 faces. Both searches share their potentials and their rules for sites, and can miss the same path. These are calculated steps on ideal slabs, and no forecast of whether or where a film grows, even where the methods agree. A rule that we built on such steps called 22 of 50 published cases of selective deposition rightly (44%), where always saying “no selectivity” gets 25."], "members": [{"member": "AcOH [acetic acid]", "r²SCAN+rVV10": -0.61, "rev-vdW-DF2": -0.49, "optB88-vdW": -0.8}, {"member": "EtOH [ethanol]", "r²SCAN+rVV10": -0.59, "rev-vdW-DF2": -0.52, "optB88-vdW": -0.83}, {"member": "Hacac [acetylacetone (enol)]", "r²SCAN+rVV10": -1.01, "rev-vdW-DF2": -0.86, "optB88-vdW": -1.21}, {"member": "Si(nPr)(OMe)₃ [trimethoxy(propyl)silane]", "r²SCAN+rVV10": -0.81, "rev-vdW-DF2": -0.67, "optB88-vdW": -1.0}, {"member": "SiMe₂(NMe₂)₂ [bis(dimethylamino)dimethylsilane]", "r²SCAN+rVV10": -0.82, "rev-vdW-DF2": -0.7, "optB88-vdW": -1.01}, {"member": "aniline", "r²SCAN+rVV10": -1.11, "rev-vdW-DF2": -0.9, "optB88-vdW": -1.2}, {"member": "butanal", "r²SCAN+rVV10": -0.84, "rev-vdW-DF2": -0.71, "optB88-vdW": -1.02}, {"member": "hexyne [3-hexyne]", "r²SCAN+rVV10": -0.73, "rev-vdW-DF2": -0.64, "optB88-vdW": -0.93}, {"member": "pyridine", "r²SCAN+rVV10": -0.67, "rev-vdW-DF2": -0.56, "optB88-vdW": -0.84}]}, {"quantity": "the energy of the fastest reaction's top on the full layer, from the reactants, in eV", "methods_and_checks": ["Plane-wave PAW DFT on slabs in the DFT code. Learned potentials proposed the structures, r²SCAN+rVV10 converged them, and any other method is a single point on those. Energies have no zero-point terms. Each member has the fastest of its searched reactions, by transition-state theory at 250 °C and 10 Pa, so the sort can change along the series. A product can fall back until its by-product leaves, or until a further step uses it up, which is assumed to take a second. An H atom that splits off an arriving molecule on a metal is assumed not to return. The layer is one packing in a small periodic cell, on an ideal slab, and a missing molecule repeats in every cell. A real layer has a range of gaps, and boundaries and dirt, and can spread aside to make room. A co-reactant can also change it, as by hydrolysing a silane's remaining ligands. So these numbers don't say whether a real film grows. No barrier in a layer has been checked against a measurement. Forty cases on layers were searched again, from another seed and with twice the effort. In r²SCAN+rVV10, 76 bound states moved by 0.06 eV on average (5% of the binding), and three were lower by 0.2 to 0.9 eV. 126 reactions' tops moved by 0.15 eV (13% of their mean distance from the gas's level): 12 were lower by 0.2 to 1.3 eV, and 14 higher by 0.2 to 1.0. So the fastest rate at 250 °C moved over a hundredfold on 17 of 75 faces. Both searches share their potentials and their rules for sites, and can miss the same path. These are calculated steps on ideal slabs, and no forecast of whether or where a film grows, even where the methods agree. A rule that we built on such steps called 22 of 50 published cases of selective deposition rightly (44%), where always saying “no selectivity” gets 25."], "members": [{"member": "AcOH [acetic acid]", "note": "Hf(MeCp)₂Me(OMe) → C₁₄H₁₉HfO* + H*, by C–H scission. Its top is a constrained structure, and no saddle. Somewhere on its path inhibitors have moved across the face, with no barrier calculated for that.", "r²SCAN+rVV10": 3.78, "rev-vdW-DF2": 4.07, "optB88-vdW": 3.76}, {"member": "EtOH [ethanol]", "note": "Hf(MeCp)₂Me(OMe) → C₁₄H₁₉HfO* + H*, by C–H scission.", "r²SCAN+rVV10": 0.97, "rev-vdW-DF2": 1.3, "optB88-vdW": 1.02}, {"member": "Hacac [acetylacetone (enol)]", "note": "[C₅H₆O₂]H* + Hf(MeCp)₂Me(OMe) → [C₅H₆O₂]Hf(MeCp)₂(OMe)* + CH₄, where the inhibitor's group is in square brackets.", "r²SCAN+rVV10": 0.43, "rev-vdW-DF2": 0.5, "optB88-vdW": 0.14}, {"member": "Si(nPr)(OMe)₃ [trimethoxy(propyl)silane]", "note": "Hf(MeCp)₂Me(OMe) → C₁₄H₁₉HfO* + H*, by C–H scission. Its product has a HfC₁₄H₁₉O with no bond to the face or the layer. Whether that would stay wasn't calculated.", "r²SCAN+rVV10": 1.36, "rev-vdW-DF2": 1.6, "optB88-vdW": 1.35}, {"member": "SiMe₂(NMe₂)₂ [bis(dimethylamino)dimethylsilane]", "note": "Hf(MeCp)₂Me(OMe) → C₁₄H₁₉HfO* + H*, by C–H scission. Somewhere on its path inhibitors have moved across the face, with no barrier calculated for that.", "r²SCAN+rVV10": 0.84, "rev-vdW-DF2": 1.11, "optB88-vdW": 0.73}, {"member": "aniline", "note": "Hf(MeCp)₂Me(OMe) → C₁₄H₁₉HfO* + H*, by C–H scission.", "r²SCAN+rVV10": -0.56, "rev-vdW-DF2": -0.24, "optB88-vdW": -0.37}, {"member": "butanal", "note": "Hf(MeCp)₂Me(OMe) → C₁₄H₁₉HfO* + H*, by C–H scission. Its product has a HfC₁₄H₁₉O with no bond to the face or the layer. Whether that would stay wasn't calculated. Somewhere on its path inhibitors have moved across the face, with no barrier calculated for that.", "r²SCAN+rVV10": 0.8, "rev-vdW-DF2": 1.05, "optB88-vdW": 0.78}, {"member": "hexyne [3-hexyne]", "note": "Hf(MeCp)₂Me(OMe) → C₁₄H₁₉HfO* + H*, by C–H scission. Its product has a HfC₁₄H₁₉O with no bond to the face or the layer. Whether that would stay wasn't calculated.", "r²SCAN+rVV10": 1.33, "rev-vdW-DF2": 1.58, "optB88-vdW": 1.33}, {"member": "pyridine", "note": "Hf(MeCp)₂Me(OMe) → C₁₄H₁₉HfO* + H*, by C–H scission. Its top is a constrained structure, and no saddle.", "r²SCAN+rVV10": 3.73, "rev-vdW-DF2": 3.95, "optB88-vdW": 3.7}]}, {"quantity": "the whole precursor's adsorption energy on the layer with one molecule missing, in eV", "methods_and_checks": ["Plane-wave PAW DFT on slabs in the DFT code. Learned potentials proposed the structures, r²SCAN+rVV10 converged them, and any other method is a single point on those. Energies have no zero-point terms. Each member has the fastest of its searched reactions, by transition-state theory at 250 °C and 10 Pa, so the sort can change along the series. A product can fall back until its by-product leaves, or until a further step uses it up, which is assumed to take a second. An H atom that splits off an arriving molecule on a metal is assumed not to return. The layer is one packing in a small periodic cell, on an ideal slab, and a missing molecule repeats in every cell. A real layer has a range of gaps, and boundaries and dirt, and can spread aside to make room. A co-reactant can also change it, as by hydrolysing a silane's remaining ligands. So these numbers don't say whether a real film grows. No barrier in a layer has been checked against a measurement. Forty cases on layers were searched again, from another seed and with twice the effort. In r²SCAN+rVV10, 76 bound states moved by 0.06 eV on average (5% of the binding), and three were lower by 0.2 to 0.9 eV. 126 reactions' tops moved by 0.15 eV (13% of their mean distance from the gas's level): 12 were lower by 0.2 to 1.3 eV, and 14 higher by 0.2 to 1.0. So the fastest rate at 250 °C moved over a hundredfold on 17 of 75 faces. Both searches share their potentials and their rules for sites, and can miss the same path. These are calculated steps on ideal slabs, and no forecast of whether or where a film grows, even where the methods agree. A rule that we built on such steps called 22 of 50 published cases of selective deposition rightly (44%), where always saying “no selectivity” gets 25."], "members": [{"member": "AcOH [acetic acid]", "r²SCAN+rVV10": -0.62, "rev-vdW-DF2": -0.51, "optB88-vdW": -0.82}, {"member": "EtOH [ethanol]", "r²SCAN+rVV10": -0.7, "rev-vdW-DF2": -0.57, "optB88-vdW": -0.85}, {"member": "Hacac [acetylacetone (enol)]", "r²SCAN+rVV10": -1.29, "rev-vdW-DF2": -0.98, "optB88-vdW": -1.26}, {"member": "Si(nPr)(OMe)₃ [trimethoxy(propyl)silane]", "r²SCAN+rVV10": -1.73, "rev-vdW-DF2": -1.41, "optB88-vdW": -1.59}, {"member": "SiMe₂(NMe₂)₂ [bis(dimethylamino)dimethylsilane]", "r²SCAN+rVV10": -1.43, "rev-vdW-DF2": -1.14, "optB88-vdW": -1.31}, {"member": "aniline", "r²SCAN+rVV10": -1.75, "rev-vdW-DF2": -1.39, "optB88-vdW": -1.38}, {"member": "butanal", "r²SCAN+rVV10": -1.19, "rev-vdW-DF2": -0.92, "optB88-vdW": -1.27}, {"member": "hexyne [3-hexyne]", "r²SCAN+rVV10": -0.7, "rev-vdW-DF2": -0.51, "optB88-vdW": -0.81}, {"member": "pyridine", "r²SCAN+rVV10": -0.74, "rev-vdW-DF2": -0.61, "optB88-vdW": -0.86}]}, {"quantity": "the energy of the fastest reaction's top on the layer with one molecule missing, from the reactants, in eV", "methods_and_checks": ["Plane-wave PAW DFT on slabs in the DFT code. Learned potentials proposed the structures, r²SCAN+rVV10 converged them, and any other method is a single point on those. Energies have no zero-point terms. Each member has the fastest of its searched reactions, by transition-state theory at 250 °C and 10 Pa, so the sort can change along the series. A product can fall back until its by-product leaves, or until a further step uses it up, which is assumed to take a second. An H atom that splits off an arriving molecule on a metal is assumed not to return. The layer is one packing in a small periodic cell, on an ideal slab, and a missing molecule repeats in every cell. A real layer has a range of gaps, and boundaries and dirt, and can spread aside to make room. A co-reactant can also change it, as by hydrolysing a silane's remaining ligands. So these numbers don't say whether a real film grows. No barrier in a layer has been checked against a measurement. Forty cases on layers were searched again, from another seed and with twice the effort. In r²SCAN+rVV10, 76 bound states moved by 0.06 eV on average (5% of the binding), and three were lower by 0.2 to 0.9 eV. 126 reactions' tops moved by 0.15 eV (13% of their mean distance from the gas's level): 12 were lower by 0.2 to 1.3 eV, and 14 higher by 0.2 to 1.0. So the fastest rate at 250 °C moved over a hundredfold on 17 of 75 faces. Both searches share their potentials and their rules for sites, and can miss the same path. These are calculated steps on ideal slabs, and no forecast of whether or where a film grows, even where the methods agree. A rule that we built on such steps called 22 of 50 published cases of selective deposition rightly (44%), where always saying “no selectivity” gets 25."], "members": [{"member": "AcOH [acetic acid]", "note": "Hf(MeCp)₂Me(OMe) → C₁₄H₁₉HfO* + H*, by C–H scission. Its product has a HfC₁₄H₁₉O with no bond to the face or the layer. Whether that would stay wasn't calculated.", "r²SCAN+rVV10": 1.32, "rev-vdW-DF2": 1.57, "optB88-vdW": 1.26}, {"member": "EtOH [ethanol]", "note": "Hf(MeCp)₂Me(OMe) → C₁₄H₁₉HfO* + H*, by C–H scission. Somewhere on its path inhibitors have moved across the face, with no barrier calculated for that.", "r²SCAN+rVV10": 0.09, "rev-vdW-DF2": 0.41, "optB88-vdW": 0.14}, {"member": "Hacac [acetylacetone (enol)]", "note": "Hf(MeCp)₂Me(OMe) → C₁₄H₁₉HfO* + H*, by C–H scission.", "r²SCAN+rVV10": -0.22, "rev-vdW-DF2": 0.15, "optB88-vdW": 0.01}, {"member": "Si(nPr)(OMe)₃ [trimethoxy(propyl)silane]", "note": "Hf(MeCp)₂Me(OMe) → C₁₄H₁₉HfO* + H*, by C–H scission. Somewhere on its path other bonds changed too, or an inhibitor was pushed up.", "r²SCAN+rVV10": -0.98, "rev-vdW-DF2": -0.45, "optB88-vdW": -0.47}, {"member": "SiMe₂(NMe₂)₂ [bis(dimethylamino)dimethylsilane]", "note": "Hf(MeCp)₂Me(OMe) → C₁₄H₁₉HfO* + H*, by C–H scission.", "r²SCAN+rVV10": -0.9, "rev-vdW-DF2": -0.6, "optB88-vdW": -0.75}, {"member": "aniline", "note": "Hf(MeCp)₂Me(OMe) → C₁₄H₁₉HfO* + H*, by C–H scission. Somewhere on its path other bonds changed too, or an inhibitor was pushed up.", "r²SCAN+rVV10": -1.7, "rev-vdW-DF2": -1.15, "optB88-vdW": -1.06}, {"member": "butanal", "note": "[C₄H₇O]* + Hf(MeCp)₂Me(OMe) → Me* + [C₄H₇O]Hf(MeCp)₂(OMe)*, where the inhibitor's group is in square brackets.", "r²SCAN+rVV10": -0.32, "rev-vdW-DF2": -0.07, "optB88-vdW": -0.48}, {"member": "hexyne [3-hexyne]", "note": "Hf(MeCp)₂Me(OMe) → C₁₄H₁₉HfO* + H*, by C–H scission.", "r²SCAN+rVV10": 0.23, "rev-vdW-DF2": 0.5, "optB88-vdW": 0.29}, {"member": "pyridine", "note": "Hf(MeCp)₂Me(OMe) → C₁₄H₁₉HfO* + H*, by C–H scission, where the product has changes beyond this equation (1 C–C bond formed with an inhibitor's C). The single point of the reaction's top lies 0.09 eV below the run that made its structure, so the two are probably in different electronic states. Somewhere on its path other bonds changed too, or an inhibitor was pushed up.", "r²SCAN+rVV10": 1.4, "rev-vdW-DF2": 1.58, "optB88-vdW": 1.36}]}]}